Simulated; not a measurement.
{"series": "Thermal ALD from TiCl4 and SiH4", "what_changes": "the film or its face", "about": "These values are gathered from the members' own records, and the series may have further members that aren't given here. A pair of members is compared in the methods that have both. The methods disagree on it if two put it in opposite orders, each by more than any stated margin, and it's otherwise too close to tell if one is within that margin. Signs are counted likewise. A percentage is null where the mean size is within the margin. Agreement between methods doesn't show that they're right.", "quantities": [{"quantity": "the lowest temperature at which the film grows, limited or not, in K", "methods_and_checks": ["Our own mean-field simulations of thermal ALD on one face of the film, every 25 °C from 50 to 650 °C, with rate constants from plane-wave DFT: rev-vdW-DF2's structures and vibrations, and each functional's single points. Doses are 10 Pa of the precursor for 2 s and 100 Pa of each co-reactant for 10 s. optB88-vdW is close kin to rev-vdW-DF2, and RPBE has no dispersion, which can give a molecule a false barrier to landing. The model has only the film's own surface and buries free carbon only where a quantity says so, so it can miss the decomposition that ends a real window. It assumes that by-products never return, so that an uphill cycle can run, that a dose of Si or B limits itself, and that just one layer of a compound film can react in a cycle, and mixes freely. It also assumes that H and a co-reactant's own species don't crowd the precursor's, though in DFT's layers they do. Many windows rest on that, so a note gives rev-vdW-DF2's value with shared crowding where it differs. Each cycle has its own list of steps, whose choice can change a carbon-bearing precursor's growth hundreds of times, and decide whether there is any. A full layer can jam, since a step's products need their whole size in it, which can give a false lack of growth. Growth can be very sensitive to those sizes: making one residue 7% smaller cut one cycle's a hundredfold, and giving fragments that differ only in H their own sizes, in place of one, moved some onsets by over 200 K, in several functionals alike. Growth counts as the film's where it's near its composition, the precursor doesn't go on depositing with its residues, and no one foreign solid stays favoured, with over one atom a nm² of its foreign elements on the face, through all the doses (in unlimited growth, the precursor's) of the last cycle, or of most of the last ones where they swing. One usually is after some dose, so a real film may be impure. Growth doesn't count as self-limited where a longer dose of the precursor, or of a co-reactant with Al or Zn, was found to raise the deposit steeply, to several layers. All four functionals put every checked deposition from a halide, a carbonyl or RuO4 too far uphill, by about half of its enthalpy's mean size, so a lack of growth, or etching, may be false even where they agree. This model missed our pass mark against published processes (70% of each outcome right, and temperatures within 50 K, better than guessing their median and 75% in order). So did an earlier version, whose cases guided its changes. It ran at its own doses, on flat faces, and is fitted to no case, but wasn't built blind to any. Growth counted, self-limited or not, at any temperature that the paper tried, unless one foreign solid stayed favoured. The figures are rev-vdW-DF2's. Its new cases are too few for a pass. Of 6 processes that grew the metal, it grew it in 3, but all of those are just old cases with one more dose. In 6 that grew an oxide or a nitride, it grew no metal, but nothing else either. For 7 precursors, its temperatures of decomposition were a mean 219 K from the published ones (42% of the absolute temperature; +162 K with its sign), or 120 K (23%; +40 K) if their carbon can become graphite, against 85 K for guessing their median. Many of the published ones are only upper bounds, and one is disputed. On the old cases, which are no test of the changes, it grew the metal in 19 of the 24 that did (RPBE in 4, and rev-vdW-DF2 in 2 if every adsorbate crowds every other), and wrongly in 3 of the 11 that didn't. It was off by 78 K (16%; +58 K) in 18 lowest reported temperatures of growth, against 47 K for guessing, and by 267 K (50%; +255 K) in 8 of decomposition, or 126 K (24%; +37 K) with graphite, against 86 K. Temperatures outside 50 to 650 °C count as those ends, and without graphite 9 of the 15 precursors didn't decompose below 650 °C. Most of the processes that grew the metal burn the ligands of Ru, Rh or Ir, and none confirms the model's growth from a chloride, or of a silicide or an aluminide. The model also missed our pass mark on published processes for Co, Cu, Ni, Pt, W and four nitrides, with no silicide or aluminide among them. They were listed beforehand, but the model was then changed after runs on closely related cycles, and a few weren't calculated. In rev-vdW-DF2 it grew the metal in 13 of 15 that did (7 if every adsorbate crowds every other, and 4 in RPBE), though two of those were only a Cu precursor's own decomposition. The count stayed at 13 until more of nitrogen's steps were added, which made it 14, but that came after these results had been seen, so the gain is no test. It grew the metal in just 2 of 12 more that had been set aside as poorer tests. It grew a conducting nitride in 2 of 10 that did, and only from 450 °C. Of 28 that gave an oxide, another nitride or nothing, it wrongly grew the conductor in 11 (4 with that crowding), and nothing in 14. With O₂ or O₃ as the only co-reactant, all 12 processes of Co, Cu, Ni and W really gave oxides, but it gave the metal in 7. It was off by a mean 122 K (23% of the absolute temperature; +89 K with its sign) in 11 lowest reported temperatures of growth, most of all on the nitrides, against 79 K for guessing their median. In 11 temperatures of decomposition, many only bounds and none on Cu or Ni, it was off by 264 K (51%; +264 K), or 135 K (26%; +84 K) with graphite, against 66 K. Those figures count as 650 °C the 2 that didn't grow below that, and the 7 that didn't decompose (1 with graphite)."], "members": [{"member": "C49-TiSi₂(021)", "note": "None up to 923 K in r²SCAN+rVV10 and RPBE. With shared crowding, 648 K. ", "rev-vdW-DF2": 548.0, "optB88-vdW": 523.0}, {"member": "C54-TiSi₂(111)", "note": "None up to 923 K in RPBE. With shared crowding, none. Near or below the simulated amounts of Si*, DFT's layers rebuild the face or react, so their saturation is unsure, and a real face may go on reacting.", "rev-vdW-DF2": 523.0, "r²SCAN+rVV10": 548.0, "optB88-vdW": 523.0}, {"member": "C54-TiSi₂(131)", "note": "None up to 923 K in r²SCAN+rVV10. With shared crowding, 673 K. Whether the film grows up to 400 °C in rev-vdW-DF2 is reversed if a metal atom can join or leave the film with one halogen, as at a kink. Near or below the simulated amounts of Si*, DFT's layers rebuild the face or react, so their saturation is unsure, and a real face may go on reacting.", "rev-vdW-DF2": 698.0, "optB88-vdW": 698.0, "RPBE": 623.0}, {"member": "TiSi(210)", "note": "None up to 923 K in rev-vdW-DF2, r²SCAN+rVV10, optB88-vdW and RPBE. "}, {"member": "Ti₅Si₃(0001)", "note": "None up to 923 K in rev-vdW-DF2, r²SCAN+rVV10 and optB88-vdW. In r²SCAN+rVV10 it may lie at a temperature above 673 K whose equations couldn't be integrated. TiCl3 leaves as fast as its vapour pressure in the model allows at 225 °C in optB88-vdW. That rate is an upper bound, and the pressure can be several powers of ten off, so any etching, onset or end of growth there is unsure. Up to 400 °C the film is etched as TiCl3 in only some functionals (325 to 400 °C in RPBE), so that may be their error.", "RPBE": 473.0}], "agreement": {"all methods but RPBE": {"on_each_member's_sign": {"agree": 3, "disagree": 0}, "on_each_pair's_order": {"agree": 2, "disagree": 0, "too_close_to_tell": 1}}, "all methods": {"on_each_member's_sign": {"agree": 3, "disagree": 0}, "on_each_pair's_order": {"agree": 2, "disagree": 0, "too_close_to_tell": 1}}, "optB88-vdW against rev-vdW-DF2": {"on_each_member's_sign": {"agree": 3, "disagree": 0}, "on_each_pair's_order": {"agree": 2, "disagree": 0, "too_close_to_tell": 1}, "mean_difference": -8.33, "mean_absolute_difference_as_percent_of_the_mean_size": 1.4, "mean_absolute_difference_in_changes_between_members_as_percent_of_their_mean_size": 14.3}}}, {"quantity": "the width of the film's window of self-limited growth up to 400 °C, in K (25 for each temperature in it)", "methods_and_checks": ["Our own mean-field simulations of thermal ALD on one face of the film, every 25 °C from 50 to 650 °C, with rate constants from plane-wave DFT: rev-vdW-DF2's structures and vibrations, and each functional's single points. Doses are 10 Pa of the precursor for 2 s and 100 Pa of each co-reactant for 10 s. optB88-vdW is close kin to rev-vdW-DF2, and RPBE has no dispersion, which can give a molecule a false barrier to landing. The model has only the film's own surface and buries free carbon only where a quantity says so, so it can miss the decomposition that ends a real window. It assumes that by-products never return, so that an uphill cycle can run, that a dose of Si or B limits itself, and that just one layer of a compound film can react in a cycle, and mixes freely. It also assumes that H and a co-reactant's own species don't crowd the precursor's, though in DFT's layers they do. Many windows rest on that, so a note gives rev-vdW-DF2's value with shared crowding where it differs. Each cycle has its own list of steps, whose choice can change a carbon-bearing precursor's growth hundreds of times, and decide whether there is any. A full layer can jam, since a step's products need their whole size in it, which can give a false lack of growth. Growth can be very sensitive to those sizes: making one residue 7% smaller cut one cycle's a hundredfold, and giving fragments that differ only in H their own sizes, in place of one, moved some onsets by over 200 K, in several functionals alike. Growth counts as the film's where it's near its composition, the precursor doesn't go on depositing with its residues, and no one foreign solid stays favoured, with over one atom a nm² of its foreign elements on the face, through all the doses (in unlimited growth, the precursor's) of the last cycle, or of most of the last ones where they swing. One usually is after some dose, so a real film may be impure. Growth doesn't count as self-limited where a longer dose of the precursor, or of a co-reactant with Al or Zn, was found to raise the deposit steeply, to several layers. All four functionals put every checked deposition from a halide, a carbonyl or RuO4 too far uphill, by about half of its enthalpy's mean size, so a lack of growth, or etching, may be false even where they agree. This model missed our pass mark against published processes (70% of each outcome right, and temperatures within 50 K, better than guessing their median and 75% in order). So did an earlier version, whose cases guided its changes. It ran at its own doses, on flat faces, and is fitted to no case, but wasn't built blind to any. Growth counted, self-limited or not, at any temperature that the paper tried, unless one foreign solid stayed favoured. The figures are rev-vdW-DF2's. Its new cases are too few for a pass. Of 6 processes that grew the metal, it grew it in 3, but all of those are just old cases with one more dose. In 6 that grew an oxide or a nitride, it grew no metal, but nothing else either. For 7 precursors, its temperatures of decomposition were a mean 219 K from the published ones (42% of the absolute temperature; +162 K with its sign), or 120 K (23%; +40 K) if their carbon can become graphite, against 85 K for guessing their median. Many of the published ones are only upper bounds, and one is disputed. On the old cases, which are no test of the changes, it grew the metal in 19 of the 24 that did (RPBE in 4, and rev-vdW-DF2 in 2 if every adsorbate crowds every other), and wrongly in 3 of the 11 that didn't. It was off by 78 K (16%; +58 K) in 18 lowest reported temperatures of growth, against 47 K for guessing, and by 267 K (50%; +255 K) in 8 of decomposition, or 126 K (24%; +37 K) with graphite, against 86 K. Temperatures outside 50 to 650 °C count as those ends, and without graphite 9 of the 15 precursors didn't decompose below 650 °C. Most of the processes that grew the metal burn the ligands of Ru, Rh or Ir, and none confirms the model's growth from a chloride, or of a silicide or an aluminide. The model also missed our pass mark on published processes for Co, Cu, Ni, Pt, W and four nitrides, with no silicide or aluminide among them. They were listed beforehand, but the model was then changed after runs on closely related cycles, and a few weren't calculated. In rev-vdW-DF2 it grew the metal in 13 of 15 that did (7 if every adsorbate crowds every other, and 4 in RPBE), though two of those were only a Cu precursor's own decomposition. The count stayed at 13 until more of nitrogen's steps were added, which made it 14, but that came after these results had been seen, so the gain is no test. It grew the metal in just 2 of 12 more that had been set aside as poorer tests. It grew a conducting nitride in 2 of 10 that did, and only from 450 °C. Of 28 that gave an oxide, another nitride or nothing, it wrongly grew the conductor in 11 (4 with that crowding), and nothing in 14. With O₂ or O₃ as the only co-reactant, all 12 processes of Co, Cu, Ni and W really gave oxides, but it gave the metal in 7. It was off by a mean 122 K (23% of the absolute temperature; +89 K with its sign) in 11 lowest reported temperatures of growth, most of all on the nitrides, against 79 K for guessing their median. In 11 temperatures of decomposition, many only bounds and none on Cu or Ni, it was off by 264 K (51%; +264 K), or 135 K (26%; +84 K) with graphite, against 66 K. Those figures count as 650 °C the 2 that didn't grow below that, and the 7 that didn't decompose (1 with graphite)."], "members": [{"member": "C49-TiSi₂(021)", "note": "With shared crowding, 50 K. ", "r²SCAN+rVV10": 0.0, "RPBE": 0.0}, {"member": "C54-TiSi₂(111)", "note": "With shared crowding, 0 K. Near or below the simulated amounts of Si*, DFT's layers rebuild the face or react, so their saturation is unsure, and a real face may go on reacting.", "RPBE": 0.0}, {"member": "C54-TiSi₂(131)", "note": "With shared crowding, 25 K. Whether the film grows up to 400 °C in rev-vdW-DF2 is reversed if a metal atom can join or leave the film with one halogen, as at a kink. Near or below the simulated amounts of Si*, DFT's layers rebuild the face or react, so their saturation is unsure, and a real face may go on reacting.", "rev-vdW-DF2": 0.0, "r²SCAN+rVV10": 0.0, "optB88-vdW": 0.0}, {"member": "TiSi(210)", "rev-vdW-DF2": 0.0, "r²SCAN+rVV10": 0.0, "optB88-vdW": 0.0, "RPBE": 0.0}, {"member": "Ti₅Si₃(0001)", "note": "TiCl3 leaves as fast as its vapour pressure in the model allows at 225 °C in optB88-vdW. That rate is an upper bound, and the pressure can be several powers of ten off, so any etching, onset or end of growth there is unsure. Up to 400 °C the film is etched as TiCl3 in only some functionals (325 to 400 °C in RPBE), so that may be their error.", "rev-vdW-DF2": 0.0, "r²SCAN+rVV10": 0.0, "optB88-vdW": 0.0}]}]}